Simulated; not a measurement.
{"formula": "La3Y2Ge3", "space_group": "P6_3/mcm", "property": "plasma frequency and Fermi velocity", "method": {"name": "r²SCAN", "program": "The DFT code and BoltzTraP2 26.3.1", "known_error": "In our tests on 28 metals, its plasma frequencies missed the measured ones by 13% in the median and were mostly too high, most of all in the magnets Fe and FeSn, at 1.7 and 2.6 times the measured."}, "notes": ["BoltzTraP2 interpolated the bands from 128 irreducible k-points. The sums over the Fermi surface are at 300 K, without spin–orbit coupling. The plasma frequency is Drude's, unscreened. All electrons are taken to have one mean free path λ, which isn't calculated. Correlations that make electrons heavier are left out.", "These are the figures of the magnetic order that is given, and can change much with that order."], "caution": "The crystal's structure or ground state is in some doubt; see the notes after the results.", "values": {"plasma_frequency_eV": 1.9, "rms_fermi_velocity_1e5_m_per_s": 2.61, "resistivity_times_mean_free_path_1e-16_ohm_m2": 38.3, "lowest_plasma_frequency_eV": 1.77, "highest_plasma_frequency_eV": 2.13, "resistivity_times_mean_free_path_along_best_axis_1e-16_ohm_m2": 31.5, "resistivity_times_mean_free_path_along_worst_axis_1e-16_ohm_m2": 43.0, "spin_polarisation_of_current_percent": 2}, "structure": {"cell": {"a": 8.897, "c": 6.621}, "sites": [["La", "6g", 0.2583, 0, 0.25], ["Y", "4d", "1/3", "2/3", 0], ["Ge", "6g", 0.6087, 0, 0.25]], "relaxed_in": "r²SCAN", "starting_structure": "a guess, made by putting other elements into a known structure and scaling its cell"}, "ground_state": {"method": "r²SCAN", "program": "dft", "energy_above_hull_meV_per_atom": 50, "magnetic_order": "ferromagnetic", "kind_of_order_is_decided_in_this_method": false}, "notes_on_the_results": {"notes": ["The plasma frequency is 1.77 eV in the ab plane and 2.13 along c, with a root mean square of 1.90.", "The resistivity times λ is 43.0 × 10⁻¹⁶ Ω m² in the ab plane and 31.5 along c, with a harmonic mean of 38.3.", "The mean plasma frequency is 1.35 eV for the majority spin and 1.33 eV for the minority spin, which add in squares. In these sums the two spins have 0.31 and 0.26 states per eV and atom, with root-mean-square velocities of 2.53 and 2.71 × 10⁵ m/s. With one relaxation time, the current's spin polarisation is 2%, in favour of the majority spin.", "The remaining notes are on the crystal's structure and ground state.", "The magnetic order is undecided, since the lowest states are too close to rank with confidence. DFT often gives a metal weak moments that the real one lacks, so this one's may not be real."]}, "run_times": {"this_property": ["r²SCAN single point with band energies, 5 runs (16 atoms, 288 k-points, spin-polarised): from 50 s (bands at 60 k-points) to 2.7 min (bands at 320 k-points) on 16 vCPUs, summing to 7.5 min.", "BoltzTraP2, band interpolation and Boltzmann transport, 3 runs (16 atoms): from 3 s (17 bands, 128 irreducible k-points) to 4 s (17 bands, 60 irreducible k-points) on 4 vCPUs (AMD EPYC), summing to 11 s.", "Together these used 2.0 vCPU-hours."]}}